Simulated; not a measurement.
{"material": "Fm-3m Cu(110) on Pnma SrGd₂O₄(001)", "family": "metals on semiconductors and insulators", "design": {"substrate": "SrGd2O4", "film": "Cu", "fit": 1}, "method": "One abrupt interface between two stoichiometric slabs in vacuum, at 0 K, with the film strained to the substrate. Indices are on the axes of each space group's standard setting. Each crystal was relaxed beforehand in r²SCAN+rVV10 in VASP. The learned potential PET-MAD ranked its faces and endings, and with D3 chose the arrangement, and but for magnetic metals and some other magnets set the film's thinning and inner displacements and each slab's far face, which DFT holds as they are. r²SCAN+rVV10 in our DFT code (PAW, 480 eV, dipole correction) relaxed up to 6 Å on each side of the interface, and the same atoms of each slab alone, for up to three pairs of endings. The values are those of the pair with the highest work of separation less the cost of its two cuts, which is the potential's less what the bare slabs gain in DFT. Band edges are those of the unstrained bulk crystals in HSE06, plus any spin–orbit shift from r²SCAN in VASP, lined up by the atoms' potentials in each slab's middle, and followed to the interface along any field there.", "check_against_measurements": {"summary": "The barriers were compared with published measurements on 249 pairs, whatever face was measured and with a pair's two barriers related by its measured gap, and were 0.45 eV off for electrons and 0.53 for holes (root mean square), with the largest misses on wide gaps. Their differences between two substrates under one metal beat predicting none, though for electrons only narrowly without the gaps of over 5 eV, but those between two metals on one substrate didn't: they were 0.44 eV off against 0.38, though 70% of those measured at 0.2 eV or more had the right sign. The works were compared with those of 62 pairs, mostly from liquid drops on ceramics or glass and then raised by 28% (the median by which the solid metals' calculated surface energies exceed their liquids' measured surface tensions), and were 0.76 J/m² too high on average, most of all on nitrides, SiC and diamond, and their differences were worse than predicting none (1.04 against 0.54 J/m²). The dipole is unchecked. Where two metals' barriers were calculated to differ by 0.65 eV or more, the measured difference was typically a third of that, so a ranking of metals is the calculation's, and may not hold in real contacts. The 25 electron barriers that were calculated at 0.6 eV or less, with 1.5 eV or more for holes, were 0.5 eV too low on average. About a fifth of the library was added after this comparison: most of its magnets, ordered alloys and semimetals, every crystal of over 24 atoms, and those with Pr, Nd or a noble gas. Eleven electron barriers with those metals, seven of them Cr's, were then 0.77 eV off, or 0.43 without Cr on BN, which was 2.2 eV too low. Three more were stopped unfinished.", "properties": {"electron barrier": {"bar": "missed, with an error in a change of substrate of 0.63 eV, against a bar of 0.40 and 1.31 for predicting no change", "least_change_taken_as_resolved": "0.65 eV"}, "hole barrier": {"bar": "missed, with an error in a change of substrate of 0.80 eV, against a bar of 0.40 and 1.71 for predicting no change", "least_change_taken_as_resolved": "0.8 eV"}}, "failed": {"a barrier's change between two metals on one substrate": "an error of 0.44 eV, against a bar of 0.40 and 0.38 for predicting no change", "work of separation": "an error in a change of 1.04 J/m², against a bar of 0.45 and 0.54 for predicting no change"}}, "known_limit": "Against measurements of liquid metals on crystals with a gap, this method's works of separation did worse than predicting no change. They are those of ideal, clean faces, and can be many times the measured ones, above all on diamond, SiC and nitrides. Where our DFT code holds a lanthanide's 4f shell in the core, it uses pslibrary's PAW files with an added f projector. That projector was set by agreement with VASP, so a repeat in VASP isn't wholly independent.", "warnings": ["The 4f electrons of Gd are held in the core, as for a trivalent atom, by pslibrary's PAW files with an added f projector that was set by agreement with VASP.", "Only those faces of SrGd₂O₄ that have small cells were tried, so it may have one of lower energy.", "Nothing tests how far the two crystals would react in time, or whether this interface could be grown. Other faces, endings or oxygen contents can give very different values."], "substrate": {"formula": "SrGd2O4", "space_group": "Pnma", "lattice_lengths_A": [10.054, 3.45, 11.98], "face": "(001)", "cells_in_the_ending": 1, "outer_planes_before_relaxing": "O, O at 0.4 Å, Sr at 0.8 Å, Gd₂ at 1.3 Å", "on_the_relaxed_bare_face": "each element's outermost atom lies at a depth of 0.0 Å for O, 0.8 Å for Sr and 0.9 Å for Gd", "hse06_gap_eV": 5.09, "r2scan_rvv10_gap_without_spin_orbit_coupling_eV": 4.07, "spin_orbit_coupling_included": true, "bare_ionisation_energy_eV": 6.23, "bare_electron_affinity_eV": 1.14}, "film": {"formula": "Cu", "space_group": "Fm-3m", "lattice_lengths_A": [3.569, 3.569, 3.569], "face": "(110)", "cells_in_the_ending": 1, "outer_planes_before_relaxing": "Cu, Cu at 1.3 Å, Cu at 2.5 Å", "note": "The lattice lengths are the unstrained crystal's, and the bare levels the strained film's.", "bare_work_function_eV": 4.52}, "fit": "4 cells of Cu(110) on 1 of SrGd₂O₄(001), with [001] along [010], in 34.7 Å² and 96 atoms; the film is strained by −0.4% and −3.3% in the plane and +2.3% along its normal", "values": {"electron_barrier_eV": 1.71, "hole_barrier_eV": 3.37, "work_of_separation_J_per_m2": 1.31, "shortest_distance_across_A": 1.97, "interface_dipole_eV": 1.67}, "standard_errors": {}, "definitions": {"electron_barrier_eV": "The substrate's conduction edge less the Fermi level.", "hole_barrier_eV": "The Fermi level less the substrate's valence edge.", "work_of_separation_J_per_m2": "The energy to part the interface into two relaxed slabs, with the film still strained.", "shortest_distance_across_A": "The shortest distance between an atom of the substrate and one of the film.", "interface_dipole_eV": "How far joining raises the film's levels against the substrate's, from where a common vacuum level puts them."}, "search": ["the learned potential PET-MAD, with D3's dispersion, relaxed 32 placings, and has a work of separation of 1.53 J/m² for this one", "SrGd₂O₄ ends, before relaxing and in one cell of its face, in O, O at 0.4 Å, Sr at 0.8 Å, Gd₂ at 1.3 Å", "the potential has no spin, and was given Y in place of Gd"], "other_endings": [], "bonding": "shortest distance across 1.97 Å (Cu–O, the film's atom first); contacts within 1.17 times their covalent radii and 0.7 Å of both atoms' shortest: Cu–O 5.8 per nm² at 1.97–2.06 Å, Cu–Sr 8.6 per nm² at 2.95–3.62 Å, Cu–Gd 5.8 per nm² at 3.23–3.59 Å", "structure": {"cell_A": [[3.45, 0.0, 0.0], [0.0, 10.054, 0.0], [0.0, 0.0, 50.4]], "symbols": "O O Sr Gd Gd O O O O Gd Gd Sr O O O O Sr Gd Gd O O O O Gd Gd Sr O O O O Sr Gd Gd O O O O Gd Gd Sr O O O O Sr Gd Gd O O O O Gd Gd Sr O O Cu Cu Cu Cu Cu Cu Cu Cu Cu Cu Cu Cu Cu Cu Cu Cu Cu Cu Cu Cu Cu Cu Cu Cu Cu Cu Cu Cu Cu Cu Cu Cu Cu Cu Cu Cu Cu Cu Cu Cu", "substrate_atoms": 56, "positions_from_the_learned_potential_A": [[0.86, 5.3, 7.41], [2.59, 2.18, 8.04], [0.86, 7.5, 8.17], [2.59, 4.38, 8.33], [0.86, 0.98, 8.53], [2.59, 9.36, 8.63], [2.59, 6.48, 9.65], [0.86, 3.81, 10.02], [0.86, 0.71, 10.67], [2.59, 9.22, 11.05], [0.86, 5.78, 11.1], [2.59, 2.59, 11.43], [0.86, 7.95, 11.86], [2.59, 5.13, 12.3], [2.59, 0.11, 13.1], [0.86, 2.87, 13.54], [2.59, 7.54, 13.9], [0.86, 0.75, 14.34], [2.59, 4.19, 14.37], [0.86, 5.76, 14.74], [0.86, 8.74, 15.48], [2.59, 1.31, 15.91], [2.59, 4.3, 16.64], [0.86, 5.86, 17.02], [2.59, 9.31, 17.04], [0.86, 2.51, 17.48], [2.59, 7.18, 17.84], [0.86, 9.95, 18.29], [0.86, 4.92, 19.09], [2.59, 2.15, 19.53], [0.86, 7.54, 19.89], [2.59, 4.28, 20.33], [0.86, 0.83, 20.36], [2.59, 9.33, 20.73], [2.59, 6.34, 21.47], [0.86, 3.72, 21.9], [0.86, 0.73, 22.63], [2.59, 9.22, 23.01], [0.86, 5.77, 23.03], [2.59, 2.51, 23.47], [0.86, 7.9, 23.83], [2.59, 5.13, 24.28], [2.57, 0.16, 24.99], [0.88, 2.91, 25.54], [2.58, 7.52, 25.87], [0.84, 0.75, 26.2], [2.62, 4.19, 26.34], [0.9, 5.71, 26.77], [0.82, 8.8, 27.27], [2.57, 1.3, 27.74], [2.65, 4.25, 28.67], [0.94, 5.81, 28.98], [2.49, 9.27, 28.82], [0.93, 2.37, 29.29], [2.67, 7.13, 29.39], [0.75, 0.0, 29.96], [1.31, 3.51, 42.99], [3.03, 2.26, 41.81], [1.31, 3.52, 40.5], [3.03, 2.26, 39.23], [1.31, 3.51, 37.97], [3.03, 2.26, 36.73], [1.31, 3.54, 35.45], [3.04, 2.26, 34.27], [1.28, 3.55, 32.9], [3.0, 2.28, 31.88], [1.31, 6.03, 42.99], [3.03, 4.77, 41.81], [1.31, 6.03, 40.5], [3.03, 4.77, 39.23], [1.31, 6.03, 37.97], [3.03, 4.79, 36.69], [1.3, 6.05, 35.38], [3.02, 4.8, 34.14], [1.27, 6.03, 32.73], [3.0, 4.7, 31.6], [1.31, 8.54, 42.99], [3.03, 7.28, 41.81], [1.31, 8.54, 40.5], [3.03, 7.28, 39.23], [1.31, 8.54, 37.97], [3.03, 7.28, 36.66], [1.31, 8.52, 35.4], [3.04, 7.28, 34.02], [1.34, 8.53, 32.81], [2.97, 7.25, 31.43], [1.31, 1.0, 42.99], [3.03, 9.8, 41.81], [1.31, 1.0, 40.5], [3.03, 9.8, 39.23], [1.31, 1.0, 37.97], [3.03, 9.78, 36.69], [1.31, 0.98, 35.47], [3.04, 9.77, 34.13], [1.34, 1.0, 32.98], [3.16, 9.89, 31.62]], "relaxed_positions_A": [[0.86, 5.3, 7.41], [2.59, 2.18, 8.04], [0.86, 7.5, 8.17], [2.59, 4.38, 8.33], [0.86, 0.98, 8.53], [2.59, 9.36, 8.63], [2.59, 6.48, 9.65], [0.86, 3.81, 10.02], [0.86, 0.71, 10.67], [2.59, 9.22, 11.05], [0.86, 5.78, 11.1], [2.59, 2.59, 11.43], [0.86, 7.95, 11.86], [2.59, 5.13, 12.3], [2.59, 0.11, 13.1], [0.86, 2.87, 13.54], [2.59, 7.54, 13.9], [0.86, 0.75, 14.34], [2.59, 4.19, 14.37], [0.86, 5.76, 14.74], [0.86, 8.74, 15.48], [2.59, 1.31, 15.91], [2.59, 4.3, 16.64], [0.86, 5.86, 17.02], [2.59, 9.31, 17.04], [0.86, 2.51, 17.48], [2.59, 7.18, 17.84], [0.86, 9.95, 18.29], [0.86, 4.92, 19.09], [2.59, 2.15, 19.53], [0.86, 7.54, 19.89], [2.59, 4.28, 20.33], [0.86, 0.83, 20.36], [2.59, 9.33, 20.73], [2.59, 6.34, 21.47], [0.86, 3.72, 21.9], [0.86, 0.73, 22.63], [2.59, 9.22, 23.01], [0.86, 5.77, 23.03], [2.59, 2.51, 23.47], [0.86, 7.9, 23.83], [2.59, 5.13, 24.28], [2.56, 0.15, 25.02], [0.87, 2.91, 25.51], [2.58, 7.52, 25.88], [0.83, 0.76, 26.26], [2.61, 4.18, 26.37], [0.89, 5.74, 26.8], [0.8, 8.77, 27.34], [2.55, 1.34, 27.79], [2.66, 4.25, 28.7], [0.95, 5.82, 29.05], [2.46, 9.29, 28.92], [0.91, 2.41, 29.37], [2.68, 7.15, 29.55], [0.71, 0.08, 30.04], [1.33, 3.56, 43.19], [3.06, 2.3, 42.0], [1.33, 3.56, 40.69], [3.06, 2.3, 39.43], [1.33, 3.56, 38.16], [3.06, 2.31, 36.9], [1.33, 3.58, 35.61], [3.07, 2.31, 34.42], [1.32, 3.6, 33.03], [3.04, 2.35, 32.0], [1.33, 6.07, 43.19], [3.06, 4.82, 42.0], [1.33, 6.08, 40.69], [3.06, 4.82, 39.43], [1.33, 6.07, 38.16], [3.06, 4.83, 36.88], [1.33, 6.09, 35.55], [3.05, 4.84, 34.32], [1.3, 6.08, 32.89], [3.03, 4.76, 31.77], [1.33, 8.59, 43.19], [3.06, 7.33, 42.0], [1.33, 8.59, 40.69], [3.06, 7.33, 39.43], [1.33, 8.59, 38.16], [3.06, 7.33, 36.83], [1.34, 8.58, 35.55], [3.06, 7.33, 34.18], [1.37, 8.58, 32.92], [3.01, 7.3, 31.58], [1.33, 1.05, 43.19], [3.06, 9.84, 42.0], [1.33, 1.05, 40.69], [3.06, 9.85, 39.43], [1.33, 1.05, 38.16], [3.06, 9.83, 36.85], [1.34, 1.03, 35.62], [3.08, 9.83, 34.26], [1.37, 1.06, 33.09], [3.19, 9.94, 31.74]], "largest_force_eV_per_A": 0.075}, "run_times": ["structure search with the learned potential PET-MAD and D3 (96 atoms): 125 s on 16 vCPUs (AMD EPYC).", "r²SCAN+rVV10 potentials and edges of a bulk crystal in our DFT code (28 atoms): 7 s on 16 vCPUs (AMD EPYC).", "HSE06 band edges of a bulk crystal in our DFT code (28 atoms): 85 s on 60 vCPUs (AMD EPYC).", "r²SCAN+rVV10 relaxation of a slab in our DFT code, 3 runs (56 to 96 atoms): 165 to 3,629 s each on 16 vCPUs (AMD EPYC, Intel Xeon).", "r²SCAN+rVV10 single point of a slab in our DFT code, 2 runs (56 to 96 atoms): 252 to 3,397 s each on 16 vCPUs (Intel Xeon).", "r²SCAN+rVV10 relaxation of a slab in our DFT code (40 atoms): 172 s on 16 vCPUs (Intel Xeon).", "r²SCAN+rVV10 single point of a slab in our DFT code (40 atoms): 50 s on 16 vCPUs (Intel Xeon)."]}